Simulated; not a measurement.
{"material": "Pnma MoO₃(100) on P4₁2₁2 MgAs₄(100)", "family": "junctions of semiconductors and insulators", "design": {"substrate": "MgAs4", "film": "MoO3", "fit": 1}, "method": "One abrupt interface between two stoichiometric slabs in vacuum, at 0 K, with the film strained to the substrate. Indices are on the axes of each space group's standard setting. Each crystal was relaxed beforehand in r²SCAN+rVV10 in VASP. The learned potential PET-MAD ranked its faces and endings, and with D3 chose the arrangement, and but for magnetic metals and some other magnets set the film's thinning and inner displacements and each slab's far face, which DFT holds as they are. r²SCAN+rVV10 in our DFT code (PAW, 480 eV, dipole correction) relaxed up to 6 Å on each side of the interface, and the same atoms of each slab alone, for up to three pairs of endings. The values are those of the pair with the highest work of separation less the cost of its two cuts, which is the potential's less what the bare slabs gain in DFT. Band edges are those of the unstrained bulk crystals in HSE06, plus any spin–orbit shift from r²SCAN in VASP, lined up by the atoms' potentials in each slab's middle, and followed to the interface along any field there.", "check_against_measurements": {"summary": "The valence offsets were compared with published measurements on 103 pairs, whatever face was measured, and the conduction offsets on 40, many of them derived from measured gaps. They were 0.91 and 0.93 eV off (root mean square). Half of the valence offsets were within 0.38 eV, but 19 missed by over 1 eV, and the worst by 3.9 eV. Sorted afterwards, those with a face that is said to be made neutral by a partly filled plane, or with a warning of a field, did no better than predicting no change, and those with a gap of over 6 eV were about 1.2 eV off. The work and the dipole are unchecked. About a fifth of the library was added after this comparison: most of its magnets, ordered alloys and semimetals, every crystal of over 24 atoms, and those with Pr, Nd or a noble gas.", "properties": {"valence offset": {"bar": "missed, with a mean error in a change of 0.92 eV, against a bar of 0.35 and 1.76 for predicting no change", "least_change_taken_as_resolved": "0.95 eV"}, "conduction offset": {"bar": "missed, with a mean error in a change of 0.70 eV, against a bar of 0.35 and 1.42 for predicting no change", "least_change_taken_as_resolved": "0.95 eV"}}}, "warnings": ["Nothing tests how far the two crystals would react in time, or whether this interface could be grown. Other faces, endings or oxygen contents can give very different values."], "caution": "Some of these results are doubtful; see the notes after them.", "substrate": {"formula": "MgAs4", "space_group": "P4_12_12", "lattice_lengths_A": [5.401, 5.401, 15.846], "face": "(100)", "cells_in_the_ending": 1, "outer_planes_before_relaxing": "Mg, As at 0.9 Å, As₂ at 1.5 Å, As at 2.0 Å (the cut goes through a plane of As₃, and leaves it partly filled, with As)", "on_the_relaxed_bare_face": "each element's outermost atom lies at a depth of 0.0 Å for As and 0.2 Å for Mg", "hse06_gap_eV": 1.4, "r2scan_rvv10_gap_without_spin_orbit_coupling_eV": 1.08, "spin_orbit_coupling_included": true, "bare_ionisation_energy_eV": 4.85, "bare_electron_affinity_eV": 3.45}, "film": {"formula": "MoO3", "space_group": "Pnma", "lattice_lengths_A": [13.616, 3.687, 3.901], "face": "(100)", "cells_in_the_ending": 1, "outer_planes_before_relaxing": "O, MoO at 1.8 Å, O at 2.2 Å", "on_the_relaxed_bare_face": "each element's outermost atom lies at a depth of 0.0 Å for O and 1.7 Å for Mo", "note": "The lattice lengths are the unstrained crystal's, and the bare levels the strained film's.", "hse06_gap_eV": 3.2, "r2scan_rvv10_gap_without_spin_orbit_coupling_eV": 2.25, "spin_orbit_coupling_included": true, "bare_ionisation_energy_eV": 9.44, "bare_electron_affinity_eV": 6.24}, "fit": "6 cells of MoO₃(100) on 1 of MgAs₄(100), with [011] along [010], in 85.6 Å² and 234 atoms; the film is strained by +2.6% and −3.4% in the plane and −0.1% along its normal", "values": {"valence_offset_eV": -2.19, "conduction_offset_eV": -0.39, "work_of_separation_J_per_m2": 0.88, "shortest_distance_across_A": 1.99, "interface_dipole_eV": 2.4, "alignment": "staggered (type II), with the lower conduction edge in MoO₃ and the higher valence edge in MgAs₄"}, "standard_errors": {}, "definitions": {"valence_offset_eV": "The film's valence edge less the substrate's.", "conduction_offset_eV": "The film's conduction edge less the substrate's.", "work_of_separation_J_per_m2": "The energy to part the interface into two relaxed slabs, with the film still strained.", "shortest_distance_across_A": "The shortest distance between an atom of the substrate and one of the film.", "interface_dipole_eV": "How far joining raises the film's levels against the substrate's, from where a common vacuum level puts them."}, "search": ["the learned potential PET-MAD, with D3's dispersion, relaxed 64 placings of 2 pairs of endings, and has a work of separation of 0.87 J/m² for this one", "MgAs₄ ends, before relaxing and in one cell of its face, in Mg, As at 0.9 Å, As₂ at 1.5 Å, As at 2.0 Å (the cut goes through a plane of As₃, and leaves it partly filled, with As)", "MoO₃ ends, before relaxing and in one cell of its face, in O, MoO at 1.8 Å, O at 2.2 Å"], "other_endings": ["in the same DFT with MgAs₄ ending in Mg, As at 1.1 Å, As at 1.5 Å, As at 2.0 Å (the cut goes through a plane of As₂, and leaves it partly filled, with As), which ranks 0.05 J/m² behind: valence offset −2.04 eV, conduction offset −0.24 eV, dipole +2.29 eV and work of separation 0.78 J/m², with a bare ionisation energy of 5.11 eV for MgAs₄ and O–Mg nearest across (its joined cell's furthest atom, of As, moved 1.53 Å; less sure, for next to no gap in the joined cell, states deep in a bare slab's gap, a rearranged joined cell and the start of a reaction or of mixing)"], "bonding": "shortest distance across 1.99 Å (O–Mg, the film's atom first); contacts within 1.17 times their covalent radii and 0.7 Å of both atoms' shortest: O–Mg 5.8 per nm² at 1.99–2.05 Å", "structure": {"cell_A": [[5.401, 0.0, 0.0], [0.0, 15.846, 0.0], [0.0, 0.0, 60.48]], "symbols": "Mg As As As As Mg As As As As As As As As Mg Mg As As As As As As As As Mg Mg As As As As As As As As Mg Mg As As As As As As As As Mg Mg As As As As As As As As Mg Mg As As As As As As As As Mg Mg As As As As As As As As Mg Mg As As As As As As As As Mg As As As As Mg O Mo O O O O Mo O O Mo O O O O Mo O O Mo O O O O Mo O O Mo O O O O Mo O O Mo O O O O Mo O O Mo O O O O Mo O O Mo O O O O Mo O O Mo O O O O Mo O O Mo O O O O Mo O O Mo O O O O Mo O O Mo O O O O Mo O O Mo O O O O Mo O O Mo O O O O Mo O O Mo O O O O Mo O O Mo O O O O Mo O O Mo O O O O Mo O O Mo O O O O Mo O O Mo O O O O Mo O", "substrate_atoms": 90, "positions_from_the_learned_potential_A": [[1.71, 11.59, 7.9], [3.16, 13.8, 7.7], [0.35, 0.22, 8.94], [2.86, 9.39, 8.42], [4.82, 12.49, 8.9], [1.17, 8.07, 9.96], [2.42, 14.98, 9.71], [5.26, 2.16, 10.07], [3.48, 10.89, 10.24], [4.89, 5.96, 10.38], [0.49, 13.81, 10.68], [1.85, 3.29, 10.93], [0.07, 10.02, 11.32], [3.17, 7.16, 11.59], [4.32, 0.04, 11.68], [1.68, 11.9, 12.31], [0.38, 4.74, 12.29], [2.81, 1.98, 12.73], [4.46, 8.67, 13.04], [3.26, 13.89, 13.18], [2.16, 5.94, 13.43], [0.95, 0.75, 13.66], [2.58, 9.9, 13.84], [5.04, 12.63, 14.25], [3.77, 3.96, 14.37], [1.07, 7.92, 14.94], [2.34, 15.1, 15.06], [5.28, 1.98, 15.46], [3.65, 11.14, 15.64], [4.86, 5.94, 15.88], [0.54, 13.87, 16.13], [1.75, 3.22, 16.36], [0.12, 9.9, 16.54], [3.06, 7.18, 16.95], [4.33, 0.0, 17.07], [1.63, 11.88, 17.64], [0.36, 4.71, 17.76], [2.82, 1.98, 18.16], [4.45, 8.67, 18.34], [3.24, 13.86, 18.58], [2.16, 5.94, 18.83], [0.95, 0.75, 19.06], [2.58, 9.9, 19.24], [5.04, 12.63, 19.65], [3.77, 3.96, 19.77], [1.07, 7.92, 20.34], [2.34, 15.1, 20.46], [5.28, 1.98, 20.86], [3.65, 11.14, 21.04], [4.86, 5.94, 21.28], [0.54, 13.87, 21.53], [1.75, 3.22, 21.76], [0.12, 9.9, 21.94], [3.06, 7.18, 22.35], [4.33, 0.0, 22.47], [1.63, 11.88, 23.04], [0.36, 4.71, 23.16], [2.82, 1.98, 23.56], [4.45, 8.67, 23.74], [3.24, 13.86, 23.98], [2.16, 5.94, 24.23], [0.95, 0.75, 24.46], [2.58, 9.9, 24.64], [5.04, 12.63, 25.05], [3.77, 3.96, 25.17], [1.07, 7.92, 25.74], [2.34, 15.1, 25.86], [5.28, 1.98, 26.26], [3.65, 11.14, 26.44], [4.94, 5.91, 26.84], [0.57, 13.82, 26.88], [1.74, 3.3, 27.29], [0.04, 9.85, 27.35], [3.09, 7.13, 27.88], [4.32, 15.72, 27.57], [1.61, 11.82, 28.33], [0.47, 4.78, 28.81], [2.66, 1.58, 28.84], [4.36, 8.72, 29.26], [3.22, 13.92, 29.13], [2.2, 6.1, 29.86], [0.55, 0.57, 29.55], [2.2, 9.72, 29.92], [4.64, 12.27, 30.19], [4.03, 4.62, 31.26], [1.92, 14.92, 30.93], [4.25, 1.95, 30.73], [2.86, 11.29, 31.62], [0.88, 12.96, 31.88], [3.64, 0.04, 32.7], [1.58, 12.15, 52.78], [1.51, 12.21, 51.12], [0.23, 13.41, 50.84], [0.28, 10.74, 50.63], [4.32, 14.71, 48.71], [4.35, 12.03, 48.51], [3.11, 13.25, 48.23], [3.04, 13.32, 46.56], [0.34, 13.32, 45.97], [0.4, 13.25, 44.3], [4.39, 14.72, 44.02], [4.33, 12.1, 43.81], [0.26, 13.4, 41.92], [0.2, 10.78, 41.71], [4.21, 12.27, 41.43], [4.27, 12.2, 39.76], [1.57, 12.2, 39.18], [1.5, 12.21, 37.53], [0.31, 13.52, 37.23], [0.3, 10.84, 36.95], [4.39, 14.86, 35.28], [4.46, 12.09, 34.78], [3.18, 13.31, 34.79], [3.36, 13.92, 33.14], [1.58, 6.86, 52.78], [1.51, 6.93, 51.12], [0.23, 8.13, 50.84], [0.28, 5.45, 50.63], [4.32, 9.42, 48.71], [4.35, 6.74, 48.51], [3.11, 7.97, 48.23], [3.04, 8.04, 46.56], [0.34, 8.03, 45.97], [0.4, 7.96, 44.3], [4.39, 9.43, 44.02], [4.33, 6.82, 43.81], [0.26, 8.12, 41.92], [0.2, 5.5, 41.71], [4.21, 6.99, 41.43], [4.27, 6.92, 39.76], [1.57, 6.92, 39.18], [1.52, 6.93, 37.52], [0.26, 8.2, 37.19], [0.19, 5.56, 37.0], [4.42, 9.4, 35.1], [4.25, 6.69, 34.91], [3.03, 8.17, 34.59], [3.16, 8.23, 32.92], [4.28, 9.51, 52.78], [4.21, 9.57, 51.12], [2.93, 10.77, 50.84], [2.98, 8.09, 50.63], [1.62, 12.07, 48.71], [1.65, 9.38, 48.51], [0.41, 10.61, 48.23], [0.34, 10.68, 46.56], [3.04, 10.68, 45.97], [3.1, 10.61, 44.3], [1.69, 12.07, 44.02], [1.63, 9.46, 43.81], [2.96, 10.76, 41.92], [2.9, 8.14, 41.71], [1.51, 9.63, 41.43], [1.57, 9.56, 39.76], [4.27, 9.56, 39.18], [4.22, 9.55, 37.52], [2.98, 10.83, 37.18], [2.97, 8.14, 36.98], [1.77, 12.13, 34.84], [1.75, 9.46, 34.97], [0.38, 10.64, 34.61], [0.3, 10.46, 32.93], [1.58, 1.58, 52.78], [1.51, 1.65, 51.12], [0.23, 2.85, 50.84], [0.28, 0.17, 50.63], [4.32, 4.14, 48.71], [4.35, 1.46, 48.51], [3.11, 2.69, 48.23], [3.04, 2.75, 46.56], [0.34, 2.75, 45.97], [0.4, 2.68, 44.3], [4.39, 4.15, 44.02], [4.33, 1.53, 43.81], [0.26, 2.84, 41.92], [0.2, 0.21, 41.71], [4.21, 1.7, 41.43], [4.27, 1.63, 39.76], [1.57, 1.64, 39.18], [1.52, 1.77, 37.54], [0.18, 2.95, 37.25], [0.24, 0.33, 36.93], [4.19, 4.07, 34.95], [3.62, 1.47, 34.08], [2.84, 3.09, 34.31], [2.84, 3.64, 32.65], [4.28, 4.22, 52.78], [4.21, 4.29, 51.12], [2.93, 5.49, 50.84], [2.98, 2.81, 50.63], [1.62, 6.78, 48.71], [1.65, 4.1, 48.51], [0.41, 5.33, 48.23], [0.34, 5.39, 46.56], [3.04, 5.39, 45.97], [3.1, 5.32, 44.3], [1.69, 6.79, 44.02], [1.63, 4.17, 43.81], [2.96, 5.48, 41.92], [2.9, 2.85, 41.71], [1.51, 4.34, 41.43], [1.57, 4.28, 39.76], [4.27, 4.28, 39.18], [4.21, 4.34, 37.53], [2.87, 5.53, 37.15], [2.91, 2.89, 36.97], [1.51, 6.85, 34.75], [1.39, 4.23, 34.81], [0.22, 5.61, 34.39], [5.32, 5.43, 32.67], [4.28, 14.79, 52.78], [4.21, 14.85, 51.12], [2.93, 0.2, 50.84], [2.98, 13.38, 50.63], [1.62, 1.5, 48.71], [1.65, 14.67, 48.51], [0.41, 0.05, 48.23], [0.34, 0.11, 46.56], [3.04, 0.11, 45.97], [3.1, 0.04, 44.3], [1.69, 1.51, 44.02], [1.63, 14.74, 43.81], [2.96, 0.2, 41.92], [2.9, 13.42, 41.71], [1.51, 14.91, 41.43], [1.57, 14.84, 39.76], [4.27, 14.84, 39.18], [4.21, 14.94, 37.52], [2.9, 0.28, 37.24], [3.03, 13.44, 36.87], [1.23, 1.73, 34.95], [1.78, 14.86, 34.93], [0.45, 0.11, 34.76], [0.19, 0.01, 33.01]], "relaxed_positions_A": [[1.71, 11.59, 7.9], [3.16, 13.8, 7.7], [0.35, 0.22, 8.94], [2.86, 9.39, 8.42], [4.82, 12.49, 8.9], [1.17, 8.07, 9.96], [2.42, 14.98, 9.71], [5.26, 2.16, 10.07], [3.48, 10.89, 10.24], [4.89, 5.96, 10.38], [0.49, 13.81, 10.68], [1.85, 3.29, 10.93], [0.07, 10.02, 11.32], [3.17, 7.16, 11.59], [4.32, 0.04, 11.68], [1.68, 11.9, 12.31], [0.38, 4.74, 12.29], [2.81, 1.98, 12.73], [4.46, 8.67, 13.04], [3.26, 13.89, 13.18], [2.16, 5.94, 13.43], [0.95, 0.75, 13.66], [2.58, 9.9, 13.84], [5.04, 12.63, 14.25], [3.77, 3.96, 14.37], [1.07, 7.92, 14.94], [2.34, 15.1, 15.06], [5.28, 1.98, 15.46], [3.65, 11.14, 15.64], [4.86, 5.94, 15.88], [0.54, 13.87, 16.13], [1.75, 3.22, 16.36], [0.12, 9.9, 16.54], [3.06, 7.18, 16.95], [4.33, 0.0, 17.07], [1.63, 11.88, 17.64], [0.36, 4.71, 17.76], [2.82, 1.98, 18.16], [4.45, 8.67, 18.34], [3.24, 13.86, 18.58], [2.16, 5.94, 18.83], [0.95, 0.75, 19.06], [2.58, 9.9, 19.24], [5.04, 12.63, 19.65], [3.77, 3.96, 19.77], [1.07, 7.92, 20.34], [2.34, 15.1, 20.46], [5.28, 1.98, 20.86], [3.65, 11.14, 21.04], [4.86, 5.94, 21.28], [0.54, 13.87, 21.53], [1.75, 3.22, 21.76], [0.12, 9.9, 21.94], [3.06, 7.18, 22.35], [4.33, 0.0, 22.47], [1.63, 11.88, 23.04], [0.36, 4.71, 23.16], [2.82, 1.98, 23.56], [4.45, 8.67, 23.74], [3.24, 13.86, 23.98], [2.16, 5.94, 24.23], [0.95, 0.75, 24.46], [2.58, 9.9, 24.64], [5.04, 12.63, 25.05], [3.77, 3.96, 25.17], [1.07, 7.92, 25.74], [2.34, 15.1, 25.86], [5.28, 1.98, 26.26], [3.65, 11.14, 26.44], [4.92, 5.91, 26.87], [0.55, 13.83, 26.9], [1.73, 3.27, 27.3], [0.02, 9.83, 27.39], [3.06, 7.12, 27.92], [4.3, 15.74, 27.61], [1.65, 11.82, 28.29], [0.43, 4.73, 28.82], [2.65, 1.59, 28.9], [4.28, 8.76, 29.31], [3.2, 13.89, 29.16], [2.19, 6.02, 29.89], [0.53, 0.56, 29.6], [2.11, 9.72, 29.93], [4.57, 12.24, 30.23], [3.99, 4.53, 31.5], [1.9, 14.9, 30.96], [4.23, 1.91, 30.79], [2.77, 11.3, 31.65], [0.8, 12.98, 31.92], [3.58, 0.05, 32.79], [1.58, 12.05, 52.79], [1.51, 12.12, 51.13], [0.23, 13.31, 50.85], [0.27, 10.64, 50.64], [4.32, 14.61, 48.72], [4.35, 11.93, 48.52], [3.11, 13.16, 48.24], [3.04, 13.22, 46.57], [0.34, 13.22, 45.98], [0.4, 13.15, 44.31], [4.38, 14.62, 44.03], [4.33, 12.0, 43.82], [0.26, 13.31, 41.93], [0.2, 10.68, 41.72], [4.21, 12.17, 41.44], [4.27, 12.1, 39.77], [1.57, 12.11, 39.19], [1.53, 12.08, 37.53], [0.27, 13.45, 37.26], [0.22, 10.78, 36.95], [4.39, 14.75, 35.3], [4.35, 12.01, 34.81], [3.1, 13.26, 34.83], [3.3, 13.9, 33.21], [1.58, 6.77, 52.79], [1.51, 6.84, 51.13], [0.23, 8.03, 50.85], [0.27, 5.36, 50.64], [4.32, 9.33, 48.72], [4.35, 6.65, 48.52], [3.11, 7.88, 48.24], [3.04, 7.94, 46.57], [0.34, 7.94, 45.98], [0.4, 7.87, 44.31], [4.38, 9.34, 44.03], [4.33, 6.72, 43.82], [0.26, 8.03, 41.93], [0.2, 5.4, 41.72], [4.21, 6.89, 41.44], [4.27, 6.82, 39.77], [1.57, 6.82, 39.19], [1.56, 6.82, 37.53], [0.22, 8.14, 37.24], [0.18, 5.52, 36.89], [4.37, 9.35, 35.09], [4.24, 6.7, 34.89], [3.0, 8.09, 34.57], [3.09, 8.15, 32.9], [4.28, 9.41, 52.79], [4.21, 9.48, 51.13], [2.93, 10.67, 50.85], [2.97, 8.0, 50.64], [1.62, 11.97, 48.72], [1.65, 9.29, 48.52], [0.41, 10.52, 48.24], [0.34, 10.58, 46.57], [3.04, 10.58, 45.98], [3.1, 10.51, 44.31], [1.68, 11.98, 44.03], [1.63, 9.36, 43.82], [2.96, 10.67, 41.93], [2.9, 8.04, 41.72], [1.51, 9.53, 41.44], [1.57, 9.46, 39.77], [4.27, 9.47, 39.19], [4.25, 9.44, 37.53], [2.91, 10.77, 37.22], [2.92, 8.1, 36.97], [1.65, 12.09, 34.93], [1.69, 9.42, 34.91], [0.32, 10.6, 34.65], [0.23, 10.5, 32.96], [1.58, 1.49, 52.79], [1.51, 1.55, 51.13], [0.23, 2.75, 50.85], [0.27, 0.08, 50.64], [4.32, 4.05, 48.72], [4.35, 1.37, 48.52], [3.11, 2.59, 48.24], [3.04, 2.66, 46.57], [0.34, 2.66, 45.98], [0.4, 2.59, 44.31], [4.38, 4.06, 44.03], [4.33, 1.44, 43.82], [0.26, 2.74, 41.93], [0.2, 0.12, 41.72], [4.21, 1.61, 41.44], [4.27, 1.54, 39.77], [1.57, 1.54, 39.19], [1.58, 1.6, 37.54], [0.25, 2.92, 37.29], [0.2, 0.31, 36.96], [4.28, 4.03, 35.12], [3.77, 1.37, 34.33], [2.91, 2.97, 34.57], [2.91, 3.48, 32.89], [4.28, 4.13, 52.79], [4.21, 4.2, 51.13], [2.93, 5.39, 50.85], [2.97, 2.72, 50.64], [1.62, 6.69, 48.72], [1.65, 4.01, 48.52], [0.41, 5.24, 48.24], [0.34, 5.3, 46.57], [3.04, 5.3, 45.98], [3.1, 5.23, 44.31], [1.68, 6.7, 44.03], [1.63, 4.08, 43.82], [2.96, 5.39, 41.93], [2.9, 2.76, 41.72], [1.51, 4.25, 41.44], [1.57, 4.18, 39.77], [4.27, 4.18, 39.19], [4.26, 4.19, 37.53], [2.88, 5.47, 37.22], [2.95, 2.82, 36.9], [1.52, 6.8, 34.79], [1.5, 4.19, 34.94], [0.22, 5.5, 34.61], [5.31, 5.23, 32.9], [4.28, 14.69, 52.79], [4.21, 14.76, 51.13], [2.93, 0.11, 50.85], [2.97, 13.28, 50.64], [1.62, 1.41, 48.72], [1.65, 14.57, 48.52], [0.41, -0.05, 48.24], [0.34, 0.02, 46.57], [3.04, 0.02, 45.98], [3.1, -0.05, 44.31], [1.68, 1.42, 44.03], [1.63, 14.64, 43.82], [2.96, 0.1, 41.93], [2.9, 13.32, 41.72], [1.51, 14.81, 41.44], [1.57, 14.74, 39.77], [4.27, 14.75, 39.19], [4.27, 14.8, 37.53], [2.9, 0.21, 37.25], [2.97, 13.39, 36.88], [1.32, 1.67, 35.02], [1.71, 14.83, 34.96], [0.39, 0.1, 34.8], [0.15, -0.02, 33.06]], "largest_force_eV_per_A": 0.071}, "notes_on_the_results": {"warnings": ["MgAs₄'s bare levels, and so the dipole, are those of its partly filled plane, and may be far from a real surface's. So may the line-up, where the crystals hardly bond.", "The slab of MoO₃ carries a field, by which its levels are put 0.17 eV lower at the interface than in its middle. The values are less sure for that.", "The joined cell has next to no gap in r²SCAN, so the offsets depend on how the states there are filled.", "The joined cell has rearranged, moving an atom of As in MgAs₄ by 1.4 Å, and another search could end elsewhere."]}, "run_times": ["structure search with the learned potential PET-MAD and D3 (234 atoms): 1,437 s on 16 vCPUs (AMD EPYC).", "r²SCAN+rVV10 potentials and edges of a bulk crystal in our DFT code, 2 runs (16 to 20 atoms): 6 to 9 s each on 16 vCPUs (AMD EPYC).", "HSE06 band edges of a bulk crystal in our DFT code, 2 runs (16 to 20 atoms): 13 to 27 s each on 16 vCPUs (AMD EPYC, Intel Xeon).", "r²SCAN+rVV10 relaxation of a slab in our DFT code, 7 runs (90 to 234 atoms): 167 to 3,973 s each on 16 vCPUs (AMD EPYC, Intel Xeon).", "r²SCAN+rVV10 single point of a slab in our DFT code, 5 runs (90 to 234 atoms): 77 to 864 s each on 16 vCPUs (Intel Xeon)."]}